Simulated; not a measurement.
{"formula": "Sc3Cu4Ga7", "space_group": "C2/m", "property": "Bader charges", "method": {"name": "r²SCAN, with Bader's analysis of the density", "program": "our DFT code", "known_error": "In our tests on over 100 crystals, our DFT code's and VASP's mean charges of an element differed by 0.01 e in the median, and by about 0.3 e at most, in perchlorates, where our DFT code's match a calculation with all the electrons."}, "notes": ["Sites are numbered by element in the order of the structure's list, and are given only where an element's atoms differ by 0.05 e or more.", "A Bader charge is not an oxidation state: in a salt it's usually smaller, and in an alloy it also counts how the atoms share the space.", "Our own script averages the atoms' charges, and gives any maximum of the density on a bond between two like atoms of a non-metal or metalloid to those atoms.", "Electrons between the atoms, as in an electride, count as an atom's unless the density has a maximum there."], "values": {"mean_charges_e": {"Sc": 1.55, "Cu": -0.5, "Ga": -0.38}, "charges_of_unlike_sites_e": {"Cu1": -0.65, "Cu2": -0.36, "Ga1": -0.21, "Ga2": -0.35, "Ga3": -0.33, "Ga4": -0.54}, "mean_basin_volumes_Å3": {"Sc": 11.6, "Cu": 15.3, "Ga": 17.6}}, "structure": {"cell": {"a": 14.9, "b": 4.031, "c": 9.183, "beta": 127.39}, "sites": [["Sc", "2a", 0, 0, 0], ["Sc", "4i", 0.2994, 0, 0.2897], ["Cu", "4i", 0.346, 0, 0.9854], ["Cu", "4i", 0.4965, 0, 0.6783], ["Ga", "2c", 0, 0, 0.5], ["Ga", "4i", 0.1406, 0, 0.865], ["Ga", "4i", 0.143, 0, 0.4255], ["Ga", "4i", 0.3504, 0, 0.7334]], "relaxed_in": "r²SCAN", "starting_structure": "a guess, made by putting other elements into another crystal's structure, and relaxing or resizing it with learned potentials"}, "ground_state": {"method": "r²SCAN", "program": "our DFT code", "energy_above_hull_meV_per_atom": 6, "magnetic_order": "none"}, "run_times": {"this_property": ["Our DFT code, r²SCAN single point with Bader charges (14 atoms, 432 k-points): 28 s on 16 vCPUs (AMD EPYC)."]}}